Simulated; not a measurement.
{"formula": "La6CrGe2Se14", "space_group": "P1", "property": "magnetic ground state among collinear orders", "method": {"name": "r²SCAN+rVV10", "program": "dft", "known_error": "On insulators without a U in our tests, it told rightly whether a magnet has a net moment or is an antiferromagnet in 124 of 135, missed measured ordered moments by 0.4 μB on average, and gave an order to 9 of 22 that really have none. Its competing phases and elements may have used any of our builds. Put on one zero, their energies agreed within 0.13 meV per atom in nine of ten, but about one magnetic run in fifty ended in another state."}, "notes": ["The moments are spins alone, and a site's is that within a sphere whose radius is about 0.4 of its atom's shortest bond.", "Without a U, the gap in r²SCAN+rVV10 of a compound with moments on an open d shell can be several times too narrow."], "caution": "Some of these results are doubtful; see the notes after them.", "structure": {"cell": {"a": 6.095, "b": 10.625, "c": 10.753, "alpha": 119.24, "beta": 90.44, "gamma": 90.03}, "sites": [["La", "1a", 0, 0, 0], ["La", "1a", 0.0016, 0.4183, 0.507], ["La", "1a", 0.0048, 0.9001, 0.4129], ["La", "1a", 0.4967, 0.1276, 0.7677], ["La", "1a", 0.4983, 0.6458, 0.8637], ["La", "1a", 0.5013, 0.5423, 0.2745], ["Cr", "1a", 0.7329, 0.7721, 0.636], ["Ge", "1a", 0.0817, 0.4421, 0.9703], ["Ge", "1a", 0.5885, 0.1033, 0.3047], ["Se", "1a", 0.2081, 0.1075, 0.3083], ["Se", "1a", 0.2303, 0.3564, 0.7391], ["Se", "1a", 0.2334, 0.6757, 0.1146], ["Se", "1a", 0.2346, 0.289, 0.0501], ["Se", "1a", 0.4844, 0.9394, 0.8988], ["Se", "1a", 0.5012, 0.8567, 0.4837], ["Se", "1a", 0.5027, 0.5334, 0.5502], ["Se", "1a", 0.7018, 0.4376, 0.9669], ["Se", "1a", 0.737, 0.87, 0.161], ["Se", "1a", 0.7391, 0.1896, 0.5359], ["Se", "1a", 0.7387, 0.2538, 0.2214], ["Se", "1a", 0.9658, 0.0102, 0.7275], ["Se", "1a", 0.9659, 0.6852, 0.7875], ["Se", "1a", 0.9828, 0.6067, 0.3754]], "relaxed_in": "r²SCAN+rVV10", "starting_structure": "a guess, made by putting other elements into another crystal's structure, and relaxing or resizing it with learned potentials"}, "values": {"magnetic_order": "ferromagnetic", "kind_of_order_is_decided_in_this_method": false, "net_moment_μB_per_formula_unit": 4.0, "magnetisation_T": 0.077, "site_moments_μB": {"Cr": 3.5}, "list_of_orders_from_another_structure_or_filling": [{"order": "spins opposed in all of the Cr–Cr pairs at 6.10 Å and 2/3 at 10.72 Å", "energy_meV_per_magnetic_atom": -29}, {"order": "spins opposed in none of the Cr–Cr pairs at 6.10 Å and 2/3 at 10.72 Å", "energy_meV_per_magnetic_atom": -26}, {"order": "parallel spins", "energy_meV_per_magnetic_atom": 0}, {"order": "spins opposed in all of the Cr–Cr pairs at 6.10 Å and none at 10.72 Å", "energy_meV_per_magnetic_atom": 10.1}]}, "ground_state": {"method": "r²SCAN+rVV10", "program": "dft", "energy_above_hull_meV_per_atom": 6}, "notes_on_the_results": {"notes": ["By their coarse meshes of k-points, the list's energies can be several meV off.", "The crystal's relaxation began in space group P3 with 23 atoms in the primitive cell, and didn't keep that symmetry.", "The magnetic order is undecided, since the lowest states are too close to rank with confidence. One of them has opposed spins and no net moment, and the values are for another.", "No state is clearly lower than this one, of those found from six collinear starts. The list's distances and energies, per Cr, are from rougher runs with fewer k-points, on the structure to which parallel spins first relaxed. With the two compared states relaxed and with the full k-points, the best other state lies 0.8 meV per Cr lower. That is so slight that parallel spins are shown by convention. In the list, the states at 0 and +10.1 are metals.", "The starting structure's symmetry leaves electrons in a partly filled degenerate level, so strains that split it were tried too, and led to this state.", "Parallel spins gain 135 meV per Cr on leaving the crystal's symmetry, under which the electrons share a degenerate level's orbitals equally. That comes from filling some of those orbitals rather than others, together with the distortion, and mostly from the filling if the atoms hardly move.", "The list is from before parallel spins gained 135 meV per Cr, so its differences hold much of that gain, and aren't couplings of the spins."]}}